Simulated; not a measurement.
{"formula": "Ba2Ca3Sb4", "space_group": "P2_1/c", "property": "Bader charges", "method": {"name": "r²SCAN+rVV10, with Bader's analysis of the density", "program": "our DFT code", "known_error": "In our tests on over 100 crystals, our DFT code's and VASP's mean charges of an element differed by 0.01 e in the median, and by about 0.3 e at most, in perchlorates, where our DFT code's match a calculation with all the electrons."}, "notes": ["Sites are numbered by element in the order of the structure's list, and are given only where an element's atoms differ by 0.05 e or more.", "A Bader charge is not an oxidation state: in a salt it's usually smaller, and in an alloy it also counts how the atoms share the space.", "Our own script averages the atoms' charges, and gives any maximum of the density on a bond between two like atoms of a non-metal or metalloid to those atoms.", "The values leave out spin–orbit coupling.", "The remaining notes are on the crystal's structure and ground state.", "Without spin–orbit coupling, a narrow gap in r²SCAN+rVV10 of a compound of Sb, Te, Hg or Tl can be too wide as well as too narrow."], "values": {"mean_charges_e": {"Ba": 1.25, "Ca": 1.38, "Sb": -1.66}, "charges_of_unlike_sites_e": {"Sb1": -1.91, "Sb2": -1.42}, "mean_basin_volumes_Å3": {"Ba": 30.4, "Ca": 15.6, "Sb": 49.1}}, "structure": {"cell": {"a": 8.249, "b": 9.085, "c": 8.543, "beta": 108.26}, "sites": [["Ba", "4e", 0.3043, 0.1751, 0.4438], ["Ca", "2a", 0, 0, 0], ["Ca", "4e", 0.2321, 0.6434, 0.2156], ["Sb", "4e", 0.0118, 0.6487, 0.8397], ["Sb", "4e", 0.4176, 0.5378, 0.6259]], "relaxed_in": "r²SCAN+rVV10", "starting_structure": "a guess, made by putting other elements into another crystal's structure, and relaxing or resizing it with learned potentials"}, "ground_state": {"method": "r²SCAN+rVV10", "program": "our DFT code", "energy_above_hull_meV_per_atom": 0, "magnetic_order": "none"}, "run_times": {"this_property": ["Our DFT code, r²SCAN+rVV10 single point with Bader charges (18 atoms, 60 k-points): 25 s on 16 vCPUs (AMD EPYC)."]}}